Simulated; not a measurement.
{"formula": "Cs6RaBr8", "space_group": "R-3", "property": "Bader charges", "method": {"name": "r²SCAN+rVV10, with Bader's analysis of the density", "program": "our DFT code", "known_error": "In our tests on over 100 crystals, our DFT code's and VASP's mean charges of an element differed by 0.01 e in the median, and by about 0.3 e at most, in perchlorates, where our DFT code's match a calculation with all the electrons."}, "notes": ["A Bader charge is not an oxidation state: in a salt it's usually smaller, and in an alloy it also counts how the atoms share the space.", "Our own script averages the atoms' charges, and gives any maximum of the density on a bond between two like atoms of a non-metal or metalloid to those atoms.", "The values leave out spin–orbit coupling.", "The remaining notes are on the crystal's structure and ground state.", "Nearly all the compounds of Ra from which the hull is built are copies of like elements' compounds, so a missing competing phase is likelier than usual.", "The gap of a halide in r²SCAN+rVV10 is typically 25 to 35% too narrow, by our tests.", "With spin–orbit coupling a gap in r²SCAN+rVV10 is usually too narrow, so it needn't be nearer the real one than the gap without."], "structure": {"cell": {"a": 10.534, "c": 21.158}, "sites": [["Cs", "18f", 0.0137, 0.4049, 0.92], ["Ra", "3a", 0, 0, 0], ["Br", "6c", 0, 0, 0.3407], ["Br", "18f", 0.0074, 0.2613, 0.0859]], "relaxed_in": "r²SCAN+rVV10", "starting_structure": "a guess, made by putting other elements into another crystal's structure, with its cell estimated from like compounds, by learned potentials and a fit to DFT's volumes"}, "values": {"mean_charges_e": {"Cs": 0.84, "Ra": 1.57, "Br": -0.82}, "mean_basin_volumes_Å3": {"Cs": 38.9, "Ra": 31.9, "Br": 45.3}}, "ground_state": {"method": "r²SCAN+rVV10", "program": "our DFT code", "energy_above_hull_meV_per_atom": 60, "magnetic_order": "none"}, "notes_on_the_results": {"notes": ["The basins leave out 7% of the cell, where the density is under 0.001 electrons per bohr³."]}, "run_times": {"this_property": ["Our DFT code, r²SCAN+rVV10 single point with Bader charges (15 atoms, 4×4×4 k-mesh): 32 s on 16 vCPUs (Intel Xeon)."]}}